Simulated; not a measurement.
{"reaction": "Rh(Me-amd)(CO)2 + GeH4 → RhH(Me-amd)(GeH3)(CO)2", "what": "Oxidative addition in the gas: the metal inserts into the Ge–H bond of GeH4.", "abbreviations": {"Me-amd": "N,N'-dimethylacetamidinate, C4H9N2"}, "about": "One reaction of two uncharged molecules in the gas. The first is a precursor for atomic layer or chemical vapour deposition, a fragment of one or the product of its earlier exchanges, and the other a co-reactant, etchant, by-product or radical that it may meet. Such reactions run where doses overlap, and are only analogues of those on a surface. The reaction was listed by rule, so the same pair may react faster in another way, and its molecules may never have been made. Each is taken as a monomer, though some, such as BH3 and many of Al's, dimerise. Formulas show which atoms are joined, and no multiple bonds.", "method": {"program": "PySCF 2.15.1, in Gaussian basis sets with density fitting. Elements beyond Kr have scalar-relativistic core potentials, and lighter ones no relativity.", "search": "The learned potential OrbMol-v2 searched each molecule's shapes, conformers and spins. It sought the path from random guesses with the bonds half made, and by drawing the free molecules together, and followed each saddle down on both sides. Isomers of one complex are taken to interconvert freely.", "structures": "The lowest few forms of each molecule and the lowest path's saddles were relaxed in ωB97X-D3(BJ), in def2-TZVP with def2-SVP on C and H. So were that path's intermediates, and the reactants' complex and the deepest one where the potential binds them by over 34 kJ/mol, in one whole spin. That functional also gave the harmonic vibrations (by finite differences), the dipoles, the Mayer bond orders and the Hirshfeld charges, whose free atoms are spherical, spin-restricted Hartree–Fock ones.", "energies": "Single points on those structures in def2-TZVPD, with no counterpoise correction. ωB97M-V is the main method, and each molecule has the spin that is lowest in it. Open shells are unrestricted, and so is a singlet saddle, pair's complex or molecule with a partly filled d shell, where ωB97X-D3(BJ) finds that lower. Those states were tested for stability only in that functional, from which the others start. The d⁰ molecules of Cr, Ru and Os were tested too, unless a doubt says otherwise, but are taken as open shells only where all four functionals prefer that by 8 kJ/mol or more, since exact exchange favours it. Other singlet molecules are restricted and untested. r²SCAN has no exact exchange, and usually puts barriers too low. Spin–orbit coupling is left out, but for the levels of free O, OH and halogen atoms, which are from separate first-order PBE0 runs in our DFT code.", "thermal_terms": "Ideal gases at 1 bar, of rigid rotors with unscaled harmonic vibrations, each in one conformer. The entropy of modes under about 100 cm⁻¹ is damped by Grimme's formula. All the methods share these terms.", "rates": "Transition-state theory from the free reactants over each saddle, with Eckart's tunnelling. That is in series with their meeting, as hard spheres 5 Å across, and with the products' parting, by detailed balance with such a meeting (or for a single product, with its falling apart at kT/h). They're forward rates, in the limit of high pressure, with any complex in a steady state. An error of 10 kJ/mol changes one eightfold at 300 °C. The shared entropies' error can be tenfold too, and isn't in the spread."}, "known_errors": ["Against measurements on small molecules, ωB97M-V missed three of our five marks. Its reaction enthalpies are off by 7 kJ/mol on average (8%) in 27 cases with no transition metal, which passed, and by 20 (24%) in 14 with one, which missed. Its 16 rates of abstraction are off threefold on average, which passed. Its 12 other rates are off twentyfold, and their changes between like cases by 106%, which missed. The worst are its only two of transition metals: Ti(NMe2)4 with NH3 is ten million times too slow, for no known reason, and Fe(CO)4 with H2, which changes spin, 20,000 times too fast. Its 20 activation energies are off by 7 kJ/mol (42%), which missed. In that order CCSD(T), which lacks that Ti case, is off by 6%, 16%, elevenfold, eightfold and 21%. Four more cases have no calculated rate. Nearly all the rates are of silanes and germanes, and none is of Mo, W, Ru, Rh or Ir, nor of an exchange between centres, a silylation, an addition to an oxo or a transfer of O.", "In 47 random cases with a rate, most of them small, a separate search from other random starts gave one over ten times higher in 1 (2%), by 300,000 times, and over ten times lower in 2.", "DFT refines only the potential's lowest saddle for a stage, unless that fails. "], "molecules": {"Rh(Me-amd)(CO)2": {"spin": "singlet", "charges_e": ["Rh +0.22"], "dipole_D": 3.68, "symmetry_number": 1}, "GeH4": {"spin": "singlet", "reacting_bonds": ["Ge–H 1.53 Å, order 0.96"], "charges_e": ["Ge +0.24"], "dipole_D": 0.0, "symmetry_number": 12}, "RhH(Me-amd)(GeH3)(CO)2": {"spin": "singlet", "reacting_bonds": ["Rh–Ge 2.41 Å, order 0.80", "Rh–H 1.56 Å, order 0.85"], "charges_e": ["Rh +0.28"], "dipole_D": 3.55, "symmetry_number": 1}}, "the_parted_bond_in_the_product": "Ge–H 2.66 Å, order 0.05", "reaction_enthalpy_at_298_K_kJ_mol": {"ωB97M-V": -17.3, "PW6B95-D3(BJ)": -5.9, "PBE0-D3(BJ)": -14.8, "r²SCAN-D4": -17.7, "range": "11.8 kJ/mol, 85% of their mean size", "signs": "agree"}, "of_which_zero_point_kJ_mol": 5.4, "reaction_entropy_at_298_K_J_mol_K": -138.1, "ωB97M-V_reaction_free_energy_at_1_bar_kJ_mol": {"100 °C": 34.9, "200 °C": 49.6, "300 °C": 64.2, "400 °C": 78.7}, "paths": [{"whole_spin": "singlet", "tries": 176, "path": "The lowest found. A lower one may exist.", "stages": [{"saddle_between": "the reactants' complex and the product, by descents on the potential, whose saddle is like this one", "imaginary_mode_cm-1": "146i", "enthalpy_over_the_free_reactants_at_298_K_kJ_mol": {"ωB97M-V": 39.3, "PW6B95-D3(BJ)": 44.4, "PBE0-D3(BJ)": 35.8, "r²SCAN-D4": 33.4, "range": "11.0 kJ/mol, 29% of their mean size", "signs": "agree"}, "of_which_zero_point_kJ_mol": 2.3, "entropy_at_298_K_J_mol_K": -145.6, "parting": ["Ge–H 1.70 Å, order 0.56"], "forming": ["Rh–Ge 2.65 Å, order 0.47", "Rh–H 1.71 Å, order 0.42"], "charge_on_the_first_reactants_atoms_e": 0.05, "structure_Å": "Rh 0.00 0.00 0.00; C 2.30 1.16 1.92; H 2.37 2.20 1.55; H 2.56 1.17 3.00; H 3.07 0.57 1.40; N 1.01 0.58 1.69; C -0.07 0.78 2.45; C -0.03 1.43 3.80; H 0.80 1.04 4.40; H -0.97 1.26 4.35; H 0.11 2.52 3.69; N -1.15 0.37 1.82; C -2.49 0.52 2.33; H -2.67 -0.09 3.23; H -2.74 1.57 2.57; H -3.21 0.18 1.57; C -1.24 -0.62 -1.28; O -2.02 -0.98 -2.03; C 1.26 -1.38 -0.39; O 2.07 -2.16 -0.60; Ge -0.65 2.54 -0.36; H -0.30 3.57 -1.46; H -0.26 3.15 0.99; H -2.17 2.33 -0.44; H 0.45 1.37 -0.92"}]}], "rates": {"°C": [100, 200, 300, 400], "log10_rate_constant_cm3_per_molecule_and_s": {"ωB97M-V": [-19.6, -18.3, -17.5, -16.9], "PW6B95-D3(BJ)": [-20.3, -18.9, -18.0, -17.3], "PBE0-D3(BJ)": [-19.1, -18.0, -17.2, -16.6], "r²SCAN-D4": [-18.8, -17.7, -17.0, -16.4], "range": [1.5, 1.2, 1.0, 0.9]}, "ωB97M-V_log10_chance_per_collision": [-10.1, -8.9, -8.1, -7.5], "ωB97M-V_limited_at_300_°C_by": "a saddle", "ωB97M-V_tunnelling_factor_at_the_highest_saddle": [1.0, 1.0, 1.0, 1.0]}, "doubts": ["A single product has to lose its energy in collisions, so at a reactor's low pressure the rate can be far lower, or the product may fall apart in another way."], "run_times": ["search over shapes, conformers and spins, with the learned potential OrbMol-v2, 2 runs (5 to 20 atoms): 10 to 113 s each on 4 vCPUs (AMD EPYC, Intel Xeon).", "ωB97X-D3(BJ) relaxations and vibrations, and single points in four functionals, in PySCF, 2 runs (20 to 25 atoms): 1,319 to 12,000 s each on 16 vCPUs (AMD EPYC).", "ωB97X-D3(BJ) relaxations and vibrations, and single points in four functionals, in PySCF (5 atoms): 24 s on 4 vCPUs (AMD EPYC).", "search over shapes, conformers and spins, with the learned potential OrbMol-v2 (25 atoms): 177 s on 16 vCPUs (AMD EPYC).", "search for a reaction's path, with the learned potential OrbMol-v2, 2 runs (25 atoms): 699 to 708 s each on 16 vCPUs (Intel Xeon).", "ωB97X-D3(BJ) saddle search and vibrations, and single points in four functionals, in PySCF (25 atoms): 4,975 s on 16 vCPUs (Intel Xeon)."]}